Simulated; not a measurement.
{"property": "how strain changes a point defect's energies", "host": "zinc-blende AlAs", "formula": "AlAs", "defect": "an interstitial H", "symbol": "H_i", "method": "Plane-wave PAW DFT, in a supercell of 256 sites with one k-point away from Γ, Gaussian smearing of 0.01 eV and no symmetry, at 0 K and without vibrations, dispersion or spin–orbit coupling. Each charge starts from its own lowest site, structure and spin, which a search of many sites, rebonded shapes and random moves had found in r²SCAN and HSE06, without strain and with an older build. HSE06 relaxed the atoms to 0.005 eV/Å without strain, and to 0.01 at each strain of the series. DD-r²SCAN and r²SCAN each moved the atoms again, without strain. Each method has its own lattice and elastic constants, and its cutoff's middle is 510 eV in HSE06, 570 eV in DD-r²SCAN and 570 eV in r²SCAN. DD-r²SCAN is a dielectric-dependent global hybrid on r²SCAN, whose 12.1% of exact exchange is the inverse of r²SCAN's optical permittivity. G₀W₀ gives only the slope of the host's gap, on r²SCAN's orbitals and lattice and among 6×6×6 k-points. Each relaxed cell was searched for lower electronic states. A strained one starts from the unstrained structure and magnetic order, so another form may come lower under strain. Dipoles come from the stress less the perfect supercell's, averaged over the defect's own symmetry. Charged formation energies have Kumagai and Oba's correction, with r²SCAN's static permittivity and its slope in the strain. Their dipoles take the band edge's own slope, in place of the program's estimated offset.", "known_error": "Against measurements, and as a share of their mean size, HSE06 missed the volumes of 12 dopants in Si, Ge, GaAs and diamond by 20% on average, the pressure shifts of 16 levels in Si, Ge, GaAs and InP by 19%, and the traceless dipoles of 6 defects in Si and diamond by 26%, with every clear sign right. Most of those levels' shifts are largely the band's own. No other host was checked, and so no oxide or nitride.", "definitions": "Strain and stress are positive in tension. The conventional cell's a lies along x and its b in the plane of x and y, and tensors are listed as xx, yy, zz, yz, xz and xy. The elastic dipole is minus the formation energy's slope in the strain, with the atoms' chemical potentials fixed. The relaxation volume is that energy's slope in the pressure, where 1 Å³ is 6.24 meV/GPa. It's the crystal's change of volume at a fixed number of sites. An atom's listed neighbours are only its nearest, and may leave out bonds that are over about a tenth longer. A charged defect's values depend on where its electrons go, and have the Fermi level tied to the valence band's top unless they name the conduction band. Where a strain splits either edge, dipoles and slopes take its mean, while the series takes the highest valence state and the lowest conduction one. Under biaxial strain the crystal is a film on the named plane with a free face, and under uniaxial stress a bar along the named direction with free sides, both by linear elasticity. Slopes are for the printed orientation under each equivalent plane or direction. The series takes at each sign the one that lowers the energy most, as if the defect could turn. Each charge is oriented and turned by itself, so the difference of two charges' printed slopes needn't be a level's.", "notes": ["At a biaxial strain of -2% in HSE06, the charge +1 may have changed its form, as an atom moved 0.41 Å."], "host_crystal": {"space_group": "F-43m", "a_b_c_Å": {"HSE06": [5.682, 5.682, 5.682], "DD-r²SCAN": [5.667, 5.667, 5.667], "r²SCAN": [5.679, 5.679, 5.679]}, "volume_per_atom_Å3": {"HSE06": 22.94, "DD-r²SCAN": 22.76, "r²SCAN": 22.89}, "bulk_modulus_GPa": {"HSE06": 76, "DD-r²SCAN": 78, "r²SCAN": 76}, "elastic_constants_in_HSE06_GPa": {"C11": 116, "C12": 55, "C44": 57}, "band_gap_eV": {"HSE06": 2.09, "DD-r²SCAN": 2.34, "r²SCAN": 1.81}, "gap_under_pressure_meV_per_GPa": {"HSE06": -20.7, "DD-r²SCAN": -18.4, "r²SCAN": -19.6, "G₀W₀": -13.2}, "dipole_to_add_per_unit_charge_for_the_conduction_band_in_HSE06_eV": [-1.6, -1.6, -1.6, 0.0, 0.0, 0.0]}, "states": [{"charge": 1, "net_spin_μB": 0, "structure_in_HSE06": {"point_group_within_0.04_Å": "3m", "in_words": "One H lies between the sites, with 1 As at 1.54 Å and 1 Al at 1.85 Å. The host's other largest moves are Al by 0.53 Å and As by 0.40 Å.", "nearest_atoms_Å": ["H 0.00 0.00 0.00", "As -0.89 0.89 0.89", "Al 1.07 -1.07 -1.07"]}, "Bader_charges_and_volumes_in_HSE06": "H -0.46 e and 8.5 Å³; the perfect host's Al +2.07 e and 7.4 Å³; the perfect host's As -2.07 e and 38.5 Å³", "elastic_dipole_eV": {"HSE06": [5.0, 5.0, 5.0, 1.1, -1.1, -1.1], "DD-r²SCAN": [5.1, 5.1, 5.1, 1.1, -1.1, -1.1], "r²SCAN": [5.0, 5.0, 5.0, 1.1, -1.1, -1.1]}, "relaxation_volume_Å3": {"HSE06": 10.6, "DD-r²SCAN": 10.4, "r²SCAN": 10.6}, "relaxation_volume_with_the_Fermi_level_at_the_conduction_band_Å3": {"HSE06": 7.3, "DD-r²SCAN": 7.5, "r²SCAN": 7.5}, "slopes_of_the_formation_energy": {"meV_per_%_of_biaxial_strain": {"(0 0 1), (0 1 0), (1 0 0)": {"HSE06": -53, "DD-r²SCAN": -53, "r²SCAN": -53}}, "meV_per_%_of_strain_under_uniaxial_stress": {"[1 1 0], [0 1 -1], [1 0 1]": {"HSE06": -15, "DD-r²SCAN": -15, "r²SCAN": -15}, "[1 -1 0], [1 0 -1], [0 1 1]": {"HSE06": -37, "DD-r²SCAN": -37, "r²SCAN": -37}}}}, {"charge": -1, "net_spin_μB": 0, "structure_in_HSE06": {"point_group_within_0.04_Å": "mm2", "in_words": "One H lies between the sites, with 2 Al at 1.88 to 1.89 Å. The host's other largest moves are Al by 0.43 Å and Al by 0.43 Å.", "nearest_atoms_Å": ["H 0.00 0.00 0.00", "Al 1.15 0.96 -1.15", "Al -1.15 0.96 1.15"]}, "Bader_charges_and_volumes_in_HSE06": "H -0.80 e and 8.7 Å³", "elastic_dipole_eV": {"HSE06": [-0.2, 0.7, -0.2, 0.0, 1.9, 0.0], "DD-r²SCAN": [-0.1, 1.1, -0.1, 0.0, 2.1, 0.0], "r²SCAN": [-0.1, 1.0, -0.1, 0.0, 2.1, 0.0]}, "relaxation_volume_Å3": {"HSE06": 0.2, "DD-r²SCAN": 0.6, "r²SCAN": 0.6}, "relaxation_volume_with_the_Fermi_level_at_the_conduction_band_Å3": {"HSE06": 3.5, "DD-r²SCAN": 3.6, "r²SCAN": 3.7}, "slopes_of_the_formation_energy": {"meV_per_%_of_biaxial_strain": {"(0 0 1), (1 0 0)": {"HSE06": -7, "DD-r²SCAN": -11, "r²SCAN": -10}, "(0 1 0)": {"HSE06": 12, "DD-r²SCAN": 12, "r²SCAN": 12}}, "meV_per_%_of_strain_under_uniaxial_stress": {"[1 1 0], [1 -1 0], [0 1 1], [0 1 -1]": {"HSE06": -4, "DD-r²SCAN": -5, "r²SCAN": -5}, "[1 0 -1]": {"HSE06": 25, "DD-r²SCAN": 27, "r²SCAN": 27}, "[1 0 1]": {"HSE06": -14, "DD-r²SCAN": -16, "r²SCAN": -15}}}}], "levels": [{"transition": "(+1/-1)", "above_the_valence_band_eV": {"HSE06": 1.04, "DD-r²SCAN": 1.12, "r²SCAN": 0.81}, "growth_of_its_distance_from_the_valence_band_meV_per_GPa": {"HSE06": -32, "DD-r²SCAN": -30, "r²SCAN": -31}, "growth_of_its_distance_from_the_conduction_band_meV_per_GPa": {"HSE06": 12, "DD-r²SCAN": 12, "r²SCAN": 12}}], "agreement_of_the_methods": "Each of the defect's volumes and slopes has 3 methods. Of the 12 that aren't close to zero, they agree on every sign, and their range is a median 4% of the largest size. They agree on the order of the charges' volumes.", "series_in_HSE06": {"hydrostatic_pressure": {"volume_change_%": [-1.5, 0.0, 1.5], "pressure_GPa": [1.17, 0.0, -1.1], "band_gap_eV": [2.067, 2.091, 2.115], "charge_+1": {"change_in_formation_energy_meV": [76, 0, -75], "the_same_at_the_conduction_band_meV": [53, 0, -51], "mean_distance_from_H_to_its_1_nearest_As_Å": [1.534, 1.537, 1.541]}, "charge_-1": {"change_in_formation_energy_meV": [0, 0, -2], "mean_distance_from_H_to_its_2_nearest_Al_Å": [1.886, 1.885, 1.884]}, "(+1/-1)_above_the_valence_band_eV": [1.003, 1.041, 1.078]}, "biaxial_strain_on_(0 0 1)_unless_another_is_named": {"strain_%": [-2.0, -1.0, 0.0, 1.0, 2.0], "stress_GPa": [-2.53, -1.23, 0.0, 1.15, 2.24], "volume_change_per_unit_strain": 1.05, "band_gap_eV": [1.917, 2.006, 2.091, 1.98, 1.877], "rise_of_the_valence_top_beyond_its_mean_slope_meV": [78, 36, 0, 64, 128], "what_spin–orbit_coupling_would_add_to_that_rise_meV": [1, 0, 0, -26, -43], "charge_+1": {"change_in_formation_energy_meV": [162, 83, 0, 9, 12], "the_same_at_the_conduction_band_meV": [-12, -1, 0, -102, -202], "mean_distance_from_H_to_its_1_nearest_As_Å": [1.54, 1.538, 1.537, 1.54, 1.542]}, "charge_-1": {"plane": ["(0 1 0)", "(0 1 0)", null, "(0 0 1)", "(0 0 1)"], "change_in_formation_energy_meV": [-97, -47, 0, -71, -138], "mean_distance_from_H_to_its_2_nearest_Al_Å": [1.857, 1.872, 1.885, 1.878, 1.87]}, "(+1/-1)_above_the_valence_band_eV": [0.912, 0.976, 1.041, 1.001, 0.966]}, "uniaxial_stress_along_[1 1 0]_unless_another_is_named": {"strain_%": [-1.0, 0.0, 1.0], "stress_GPa": [-1.19, 0.0, 1.14], "volume_change_per_unit_strain": 0.51, "band_gap_eV": [2.005, 2.091, 2.03], "rise_of_the_valence_top_beyond_its_mean_slope_meV": [62, 0, 31], "what_spin–orbit_coupling_would_add_to_that_rise_meV": [-24, 0, -2], "charge_+1": {"direction": ["[1 1 0]", null, "[1 -1 0]"], "change_in_formation_energy_meV": [76, 0, -9], "the_same_at_the_conduction_band_meV": [-10, 0, -69], "mean_distance_from_H_to_its_1_nearest_As_Å": [1.538, 1.537, 1.54]}, "charge_-1": {"direction": ["[1 0 -1]", null, "[1 0 1]"], "change_in_formation_energy_meV": [-88, 0, -45], "mean_distance_from_H_to_its_2_nearest_Al_Å": [1.871, 1.885, 1.882]}, "(+1/-1)_above_the_valence_band_eV": [0.959, 1.041, 1.023]}}, "run_times": ["HSE06 relaxation and search for lower states of the perfect supercell, in the DFT code (256 atoms): 82 s on one H200.", "HSE06 relaxation and search for lower states, in the DFT code, 2 runs (257 atoms): 94 to 95 s each on one H200.", "HSE06 relaxations and searches for lower states under strain of the perfect supercell, in the DFT code, 6 runs (256 atoms): 155 to 293 s each on one H200.", "HSE06 relaxations and searches for lower states under strain of the perfect supercell, in the DFT code (256 atoms): 311 s on one H100.", "HSE06 relaxations and searches for lower states under strain, in the DFT code (257 atoms): 740 s on one H100.", "HSE06 relaxations and searches for lower states under strain, in the DFT code (257 atoms): 667 s on one H200.", "DD-r²SCAN relaxation and search for lower states of the perfect supercell, in the DFT code (256 atoms): 118 s on one H200.", "DD-r²SCAN relaxation and search for lower states, in the DFT code, 2 runs (257 atoms): 137 to 143 s each on one H200.", "r²SCAN relaxation and search for lower states of the perfect supercell, in the DFT code (256 atoms): 209 s on 32 vCPUs (AMD EPYC).", "r²SCAN relaxation and search for lower states, in the DFT code, 2 runs (257 atoms): 260 to 274 s each on 32 vCPUs (AMD EPYC)."]}